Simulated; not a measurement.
{"material": "Pca2₁ HfO₂(110) on Fm-3m ZrO₂(110)", "family": "junctions of semiconductors and insulators", "design": {"substrate": "ZrO2 Fm-3m", "film": "HfO2 Pca2_1", "fit": 1}, "method": "One abrupt interface between two stoichiometric slabs in vacuum, at 0 K, with the film strained to the substrate. Indices are on the axes of each space group's standard setting. Each crystal was relaxed beforehand in r²SCAN+rVV10 in VASP. The learned potential PET-MAD ranked its faces and endings, and with D3 chose the arrangement, and but for magnetic metals and some other magnets set the film's thinning and inner displacements and each slab's far face, which DFT holds as they are. r²SCAN+rVV10 in our DFT code (PAW, 480 eV, dipole correction) relaxed up to 6 Å on each side of the interface, and the same atoms of each slab alone, for up to three pairs of endings. The values are those of the pair with the highest work of separation less the cost of its two cuts, which is the potential's less what the bare slabs gain in DFT. Band edges are those of the unstrained bulk crystals in HSE06, plus any spin–orbit shift from r²SCAN in VASP, lined up by the atoms' potentials in each slab's middle, and followed to the interface along any field there.", "check_against_measurements": {"summary": "The valence offsets were compared with published measurements on 103 pairs, whatever face was measured, and the conduction offsets on 40, many of them derived from measured gaps. They were 0.91 and 0.93 eV off (root mean square). Half of the valence offsets were within 0.38 eV, but 19 missed by over 1 eV, and the worst by 3.9 eV. Sorted afterwards, those with a face that is said to be made neutral by a partly filled plane, or with a warning of a field, did no better than predicting no change, and those with a gap of over 6 eV were about 1.2 eV off. The work and the dipole are unchecked. About a fifth of the library was added after this comparison: most of its magnets, ordered alloys and semimetals, every crystal of over 24 atoms, and those with Pr, Nd or a noble gas.", "properties": {"valence offset": {"bar": "missed, with a mean error in a change of 0.92 eV, against a bar of 0.35 and 1.76 for predicting no change", "least_change_taken_as_resolved": "0.95 eV"}, "conduction offset": {"bar": "missed, with a mean error in a change of 0.70 eV, against a bar of 0.35 and 1.42 for predicting no change", "least_change_taken_as_resolved": "0.95 eV"}}}, "known_limit": "Our DFT code often warns that a k-mesh, which is shifted off Γ, lacks the crystal's symmetry. For 107 bulk crystals with that warning, the HSE06 gaps were within 0.1 eV of VASP's. Its effect on the slabs is untested.", "warnings": ["Nothing tests how far the two crystals would react in time, or whether this interface could be grown. Other faces, endings or oxygen contents can give very different values."], "substrate": {"formula": "ZrO2", "space_group": "Fm-3m", "lattice_lengths_A": [5.081, 5.081, 5.081], "face": "(110)", "cells_in_the_ending": 1, "outer_planes_before_relaxing": "ZrO₂, ZrO₂ at 1.8 Å", "on_the_relaxed_bare_face": "each element's outermost atom lies at a depth of 0.0 Å for O and 0.3 Å for Zr", "hse06_gap_eV": 5.0, "r2scan_rvv10_gap_without_spin_orbit_coupling_eV": 3.89, "spin_orbit_coupling_included": true, "bare_ionisation_energy_eV": 6.54, "bare_electron_affinity_eV": 1.55}, "film": {"formula": "HfO2", "space_group": "Pca2_1", "lattice_lengths_A": [5.223, 5.015, 5.037], "face": "(110)", "cells_in_the_ending": 1, "outer_planes_before_relaxing": "O, Hf₂O at 0.6 Å, O₂ at 0.9 Å, HfO₃ at 2.4 Å", "on_the_relaxed_bare_face": "each element's outermost atom lies at a depth of 0.0 Å for O and 0.8 Å for Hf", "note": "The lattice lengths are the unstrained crystal's, and the bare levels the strained film's.", "hse06_gap_eV": 6.04, "r2scan_rvv10_gap_without_spin_orbit_coupling_eV": 4.95, "spin_orbit_coupling_included": true, "bare_ionisation_energy_eV": 7.23, "bare_electron_affinity_eV": 1.18}, "fit": "1 cell of HfO₂(110) on 2 of ZrO₂(110), with [001] along [001], in 36.5 Å² and 126 atoms; the film is strained by +0.9% and −0.8% in the plane and +0.2% along its normal", "values": {"valence_offset_eV": -0.26, "conduction_offset_eV": 0.78, "work_of_separation_J_per_m2": 3.76, "shortest_distance_across_A": 2.12, "interface_dipole_eV": 0.42, "alignment": "straddling (type I), with the lower conduction edge in ZrO₂ and the higher valence edge in ZrO₂"}, "standard_errors": {"work_of_separation_J_per_m2": 0.06, "valence_offset_eV": 0.02, "conduction_offset_eV": 0.02, "interface_dipole_eV": 0.05, "shortest_distance_across_A": 0.05}, "definitions": {"valence_offset_eV": "The film's valence edge less the substrate's.", "conduction_offset_eV": "The film's conduction edge less the substrate's.", "work_of_separation_J_per_m2": "The energy to part the interface into two relaxed slabs, with the film still strained.", "shortest_distance_across_A": "The shortest distance between an atom of the substrate and one of the film.", "interface_dipole_eV": "How far joining raises the film's levels against the substrate's, from where a common vacuum level puts them.", "standard_errors": "Rough allowances for tied endings, a field in a slab, charge in r²SCAN's bands or a semimetal's gap on the k-mesh. They aren't statistical, and leave out the method's own error."}, "search": ["the learned potential PET-MAD, with D3's dispersion, relaxed 32 placings of 2 pairs of endings, and has a work of separation of 3.77 J/m² for this one", "ZrO₂ ends, before relaxing and in one cell of its face, in ZrO₂, ZrO₂ at 1.8 Å", "HfO₂ ends, before relaxing and in one cell of its face, in O, Hf₂O at 0.6 Å, O₂ at 0.9 Å, HfO₃ at 2.4 Å"], "other_endings": ["in the same DFT with HfO₂ ending in HfO₃, Hf at 0.4 Å, O at 0.9 Å, O at 1.3 Å, which ranks 0.02 J/m² behind: valence offset −0.29 eV, conduction offset +0.75 eV, dipole +0.32 eV and work of separation 3.64 J/m², with a bare ionisation energy of 7.16 eV for HfO₂ and Hf–O nearest across (its joined cell's furthest atom, of O, moved 0.71 Å)", "another pair of endings ties with the first, in this ranking or in the potential's alone, so its values could have come first"], "bonding": "shortest distance across 2.12 Å (Hf–O, the film's atom first); contacts within 1.17 times their covalent radii and 0.7 Å of both atoms' shortest: Hf–O 11.0 per nm² at 2.12–2.24 Å, O–Zr 11.0 per nm² at 2.14–2.27 Å", "structure": {"cell_A": [[0.0, 5.081, 0.0], [-7.185, 0.0, 0.0], [0.0, 0.0, 50.4]], "symbols": "Zr O O Zr O O Zr O O Zr O O Zr O O Zr O O Zr O O Zr O O Zr O O Zr O O Zr O O Zr O O Zr O O Zr O O Zr O O Zr O O Zr O O Zr O O Zr O O Zr O O Zr O O Zr O O O Hf Hf O O O O O O Hf Hf O O Hf Hf O O O O O O Hf Hf O O Hf Hf O O O O O O Hf Hf O O Hf Hf O O O O O O Hf Hf O O Hf Hf O O O O O O Hf Hf O", "substrate_atoms": 66, "positions_from_the_learned_potential_A": [[-3.59, 5.08, 6.95], [-1.8, 1.23, 6.68], [-1.8, 3.86, 6.68], [-1.79, 2.54, 8.34], [-3.59, 3.8, 8.52], [-3.59, 1.27, 8.52], [-3.59, 0.0, 10.39], [-1.8, 1.27, 10.31], [-1.8, 3.82, 10.31], [-1.8, 2.54, 12.1], [-3.59, 3.81, 12.1], [-3.59, 1.27, 12.1], [-3.59, 0.0, 13.9], [-1.8, 1.27, 13.9], [-1.8, 3.81, 13.9], [-1.8, 2.54, 15.7], [-3.59, 3.81, 15.7], [-3.59, 1.27, 15.7], [-3.59, 0.0, 17.49], [-1.8, 1.27, 17.49], [-1.8, 3.81, 17.49], [-1.8, 2.54, 19.29], [-3.59, 3.81, 19.29], [-3.59, 1.27, 19.29], [-3.58, 5.05, 21.11], [-1.83, 1.32, 21.0], [-1.68, 3.86, 21.12], [-1.81, 2.54, 22.8], [-3.67, 3.39, 22.45], [-3.16, 0.85, 23.05], [-3.46, 0.04, 24.91], [-1.52, 0.88, 25.29], [-2.28, 3.4, 24.62], [-7.18, 5.08, 6.95], [-5.39, 1.23, 6.68], [-5.39, 3.86, 6.68], [-5.39, 2.54, 8.34], [-7.18, 3.8, 8.52], [-7.18, 1.27, 8.52], [-0.0, 0.0, 10.39], [-5.39, 1.27, 10.31], [-5.39, 3.82, 10.31], [-5.39, 2.54, 12.1], [0.0, 3.81, 12.1], [0.0, 1.27, 12.1], [0.0, 0.0, 13.9], [-5.39, 1.27, 13.9], [-5.39, 3.81, 13.9], [-5.39, 2.54, 15.7], [0.0, 3.81, 15.7], [0.0, 1.27, 15.7], [0.0, 0.0, 17.49], [-5.39, 1.27, 17.49], [-5.39, 3.81, 17.49], [-5.39, 2.54, 19.29], [0.0, 3.81, 19.29], [0.0, 1.27, 19.29], [-0.0, 0.04, 21.07], [-5.3, 1.33, 21.19], [-5.52, 3.9, 21.03], [-5.48, 2.59, 22.87], [-7.16, 3.77, 23.05], [-0.09, 1.2, 22.91], [-6.95, 0.01, 24.76], [-5.29, 1.32, 24.55], [-5.11, 3.84, 24.72], [-4.3, 0.32, 43.72], [-6.15, 4.94, 42.94], [-2.54, 0.11, 42.78], [-0.89, 3.92, 42.85], [-5.39, 3.17, 42.67], [-0.9, 1.31, 42.83], [-2.97, 3.83, 41.32], [-5.71, 0.67, 41.24], [-3.04, 1.32, 41.19], [-1.19, 2.58, 41.22], [-4.74, 2.58, 40.9], [-6.67, 3.26, 40.38], [-0.92, 0.73, 40.01], [-2.82, 0.01, 39.43], [-6.35, 0.02, 39.3], [-4.53, 3.85, 39.18], [-1.82, 3.28, 39.12], [-4.66, 1.31, 39.08], [-6.69, 3.85, 37.66], [-2.33, 0.75, 37.63], [-6.8, 1.3, 37.55], [-4.99, 2.58, 37.41], [-1.27, 2.58, 37.28], [-3.21, 3.3, 36.78], [-4.68, 0.75, 36.33], [-6.6, 0.03, 35.83], [-2.89, 0.03, 35.7], [-1.09, 3.85, 35.56], [-5.56, 3.28, 35.48], [-1.2, 1.31, 35.45], [-3.24, 3.85, 34.04], [-6.07, 0.75, 34.0], [-3.35, 1.3, 33.93], [-1.54, 2.58, 33.79], [-5.01, 2.58, 33.66], [-6.94, 3.3, 33.16], [-1.24, 0.75, 32.7], [-3.16, 0.03, 32.2], [-6.63, 0.03, 32.08], [-4.83, 3.85, 31.94], [-2.11, 3.28, 31.86], [-4.94, 1.31, 31.83], [-6.97, 3.85, 30.41], [-2.63, 0.75, 30.38], [-7.09, 1.3, 30.29], [-5.29, 2.58, 30.16], [-1.57, 2.57, 30.03], [-3.5, 3.31, 29.55], [-4.97, 0.78, 29.05], [-6.9, 0.04, 28.56], [-3.19, 0.03, 28.44], [-1.38, 3.84, 28.32], [-5.84, 3.31, 28.23], [-1.51, 1.3, 28.18], [-3.52, 3.83, 26.8], [-6.39, 0.77, 26.74], [-3.63, 1.29, 26.64], [-1.83, 2.59, 26.53], [-5.32, 2.57, 26.41], [-0.04, 3.32, 25.93]], "relaxed_positions_A": [[-3.59, 5.08, 6.95], [-1.8, 1.23, 6.68], [-1.8, 3.86, 6.68], [-1.79, 2.54, 8.34], [-3.59, 3.8, 8.52], [-3.59, 1.27, 8.52], [-3.59, 0.0, 10.39], [-1.8, 1.27, 10.31], [-1.8, 3.82, 10.31], [-1.8, 2.54, 12.1], [-3.59, 3.81, 12.1], [-3.59, 1.27, 12.1], [-3.59, 0.0, 13.9], [-1.8, 1.27, 13.9], [-1.8, 3.81, 13.9], [-1.8, 2.54, 15.7], [-3.59, 3.81, 15.7], [-3.59, 1.27, 15.7], [-3.59, 0.0, 17.49], [-1.8, 1.27, 17.49], [-1.8, 3.81, 17.49], [-1.8, 2.54, 19.29], [-3.59, 3.81, 19.29], [-3.59, 1.27, 19.29], [-3.58, 5.04, 21.12], [-1.83, 1.32, 21.01], [-1.68, 3.86, 21.13], [-1.81, 2.54, 22.81], [-3.67, 3.38, 22.44], [-3.16, 0.84, 23.06], [-3.47, 0.05, 24.92], [-1.53, 0.88, 25.31], [-2.3, 3.4, 24.63], [-7.18, 5.08, 6.95], [-5.39, 1.23, 6.68], [-5.39, 3.86, 6.68], [-5.39, 2.54, 8.34], [-7.18, 3.8, 8.52], [-7.18, 1.27, 8.52], [-0.0, 0.0, 10.39], [-5.39, 1.27, 10.31], [-5.39, 3.82, 10.31], [-5.39, 2.54, 12.1], [0.0, 3.81, 12.1], [0.0, 1.27, 12.1], [0.0, 0.0, 13.9], [-5.39, 1.27, 13.9], [-5.39, 3.81, 13.9], [-5.39, 2.54, 15.7], [0.0, 3.81, 15.7], [0.0, 1.27, 15.7], [0.0, 0.0, 17.49], [-5.39, 1.27, 17.49], [-5.39, 3.81, 17.49], [-5.39, 2.54, 19.29], [0.0, 3.81, 19.29], [0.0, 1.27, 19.29], [-0.0, 0.04, 21.08], [-5.31, 1.33, 21.2], [-5.52, 3.9, 21.04], [-5.49, 2.59, 22.88], [-7.18, 3.78, 23.06], [-0.09, 1.21, 22.92], [-6.95, 0.02, 24.77], [-5.29, 1.32, 24.56], [-5.11, 3.85, 24.72], [-4.3, 0.33, 43.72], [-6.15, 4.95, 42.94], [-2.54, 0.11, 42.78], [-0.89, 3.92, 42.85], [-5.39, 3.18, 42.66], [-0.9, 1.32, 42.83], [-2.97, 3.84, 41.32], [-5.71, 0.68, 41.24], [-3.03, 1.32, 41.19], [-1.19, 2.59, 41.21], [-4.73, 2.59, 40.89], [-6.67, 3.27, 40.38], [-0.92, 0.74, 40.0], [-2.82, 0.02, 39.43], [-6.35, 0.03, 39.3], [-4.53, 3.86, 39.18], [-1.82, 3.29, 39.12], [-4.66, 1.32, 39.08], [-6.68, 3.86, 37.66], [-2.33, 0.76, 37.63], [-6.79, 1.31, 37.55], [-4.99, 2.59, 37.41], [-1.27, 2.59, 37.28], [-3.2, 3.31, 36.78], [-4.68, 0.76, 36.33], [-6.6, 0.04, 35.83], [-2.89, 0.04, 35.7], [-1.09, 3.86, 35.56], [-5.56, 3.29, 35.48], [-1.2, 1.32, 35.45], [-3.24, 3.86, 34.04], [-6.07, 0.76, 34.0], [-3.35, 1.31, 33.93], [-1.54, 2.59, 33.79], [-5.01, 2.59, 33.65], [-6.94, 3.31, 33.16], [-1.23, 0.76, 32.7], [-3.15, 0.04, 32.2], [-6.63, 0.04, 32.07], [-4.83, 3.86, 31.93], [-2.11, 3.29, 31.86], [-4.94, 1.32, 31.82], [-6.98, 3.86, 30.42], [-2.61, 0.75, 30.38], [-7.09, 1.31, 30.29], [-5.28, 2.59, 30.16], [-1.57, 2.59, 30.03], [-3.5, 3.3, 29.53], [-4.97, 0.76, 29.07], [-6.9, 0.05, 28.57], [-3.19, 0.04, 28.45], [-1.38, 3.85, 28.32], [-5.85, 3.29, 28.24], [-1.5, 1.31, 28.18], [-3.53, 3.85, 26.8], [-6.38, 0.76, 26.74], [-3.64, 1.31, 26.66], [-1.84, 2.6, 26.54], [-5.32, 2.58, 26.41], [-0.04, 3.32, 25.93]], "largest_force_eV_per_A": 0.012}, "run_times": ["structure search with the learned potential PET-MAD and D3 (126 atoms): 339 s on 16 vCPUs (AMD EPYC).", "r²SCAN+rVV10 potentials and edges of a bulk crystal in our DFT code, 2 runs (3 to 12 atoms): 3 to 10 s each on 16 vCPUs (AMD EPYC, Intel Xeon).", "HSE06 band edges of a bulk crystal in our DFT code, 2 runs (3 to 12 atoms): 7 to 11 s each on 16 vCPUs (AMD EPYC, Intel Xeon).", "r²SCAN+rVV10 relaxation of a slab in our DFT code, 5 runs (60 to 126 atoms): 33 to 213 s each on 16 vCPUs (AMD EPYC).", "r²SCAN+rVV10 single point of a slab in our DFT code, 5 runs (60 to 126 atoms): 28 to 101 s each on 16 vCPUs (AMD EPYC, Intel Xeon)."]}